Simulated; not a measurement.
{"reaction": "RuCl2(CO)2 + SiH2Cl2 → Ru(SiH2Cl)Cl3(CO)2", "what": "Oxidative addition in the gas: the metal inserts into the Si–Cl bond of SiH2Cl2.", "about": "One reaction of two uncharged molecules in the gas. The first is a precursor for atomic layer or chemical vapour deposition, a fragment of one or the product of its earlier exchanges, and the other a co-reactant, etchant, by-product or radical that it may meet. Such reactions run where doses overlap, and are only analogues of those on a surface. The reaction was listed by rule, so the same pair may react faster in another way, and its molecules may never have been made. Each is taken as a monomer, though some, such as BH3 and many of Al's, dimerise. Formulas show which atoms are joined, and no multiple bonds.", "method": {"program": "PySCF 2.15.1, in Gaussian basis sets with density fitting. Elements beyond Kr have scalar-relativistic core potentials, and lighter ones no relativity.", "search": "The learned potential OrbMol-v2 searched each molecule's shapes, conformers and spins. It sought the path from random guesses with the bonds half made, and by drawing the free molecules together, and followed each saddle down on both sides. Isomers of one complex are taken to interconvert freely.", "structures": "The lowest few forms of each molecule and the lowest path's saddles were relaxed in ωB97X-D3(BJ), in def2-TZVP with def2-SVP on C and H. So were that path's intermediates, and the reactants' complex and the deepest one where the potential binds them by over 34 kJ/mol, in one whole spin. That functional also gave the harmonic vibrations (by finite differences), the dipoles, the Mayer bond orders and the Hirshfeld charges, whose free atoms are spherical, spin-restricted Hartree–Fock ones. A structure that is marked as repeated is ωB97X-V's instead, as are its vibrations.", "energies": "Single points on those structures in def2-TZVPD, with no counterpoise correction. ωB97M-V is the main method, and each molecule has the spin that is lowest in it. Open shells are unrestricted, and so is a singlet saddle, pair's complex or molecule with a partly filled d shell, where ωB97X-D3(BJ) finds that lower. Those states were tested for stability only in that functional, from which the others start. The d⁰ molecules of Cr, Ru and Os were tested too, unless a doubt says otherwise, but are taken as open shells only where all four functionals prefer that by 8 kJ/mol or more, since exact exchange favours it. Other singlet molecules are restricted and untested. r²SCAN has no exact exchange, and usually puts barriers too low. Spin–orbit coupling is left out, but for the levels of free O, OH and halogen atoms, which are from separate first-order PBE0 runs in our DFT code.", "thermal_terms": "Ideal gases at 1 bar, of rigid rotors with unscaled harmonic vibrations, each in one conformer. The entropy of modes under about 100 cm⁻¹ is damped by Grimme's formula. All the methods share these terms.", "rates": "Transition-state theory from the free reactants over each saddle, with Eckart's tunnelling. That is in series with their meeting, as hard spheres 5 Å across, and with the products' parting, by detailed balance with such a meeting (or for a single product, with its falling apart at kT/h). They're forward rates, in the limit of high pressure, with any complex in a steady state. An error of 10 kJ/mol changes one eightfold at 300 °C. The shared entropies' error can be tenfold too, and isn't in the spread."}, "known_errors": ["Against measurements on small molecules, ωB97M-V missed three of our five marks. Its reaction enthalpies are off by 7 kJ/mol on average (8%) in 27 cases with no transition metal, which passed, and by 20 (24%) in 14 with one, which missed. Its 16 rates of abstraction are off threefold on average, which passed. Its 12 other rates are off twentyfold, and their changes between like cases by 106%, which missed. The worst are its only two of transition metals: Ti(NMe2)4 with NH3 is ten million times too slow, for no known reason, and Fe(CO)4 with H2, which changes spin, 20,000 times too fast. Its 20 activation energies are off by 7 kJ/mol (42%), which missed. In that order CCSD(T), which lacks that Ti case, is off by 6%, 16%, elevenfold, eightfold and 21%. Four more cases have no calculated rate. Nearly all the rates are of silanes and germanes, and none is of Mo, W, Ru, Rh or Ir, nor of an exchange between centres, a silylation, an addition to an oxo or a transfer of O.", "In 47 random cases with a rate, most of them small, a separate search from other random starts gave one over ten times higher in 1 (2%), by 300,000 times, and over ten times lower in 2.", "DFT refines only the potential's lowest saddle for a stage, unless that fails. "], "caution": "Some of these results are doubtful; see the notes after them.", "molecules": {"RuCl2(CO)2": {"spin": "singlet", "charges_e": ["Ru +0.47"], "dipole_D": 1.13, "symmetry_number": 2}, "SiH2Cl2": {"spin": "singlet", "reacting_bonds": ["Si–Cl 2.04 Å, order 1.18"], "charges_e": ["Si +0.35"], "dipole_D": 1.23, "symmetry_number": 2}, "Ru(SiH2Cl)Cl3(CO)2": {"repeated": "So it was repeated in ωB97X-V, which gave any structure and vibrations here. ", "spin": "triplet", "reacting_bonds": ["Ru–Si 2.40 Å, order 0.82", "Ru–Cl 2.25 Å, order 1.12"], "charges_e": ["Ru +0.36"], "dipole_D": 2.93, "symmetry_number": 1}}, "the_parted_bond_in_the_product": "Si–Cl 3.27 Å, order 0.00", "reaction_enthalpy_at_298_K_kJ_mol": {"ωB97M-V": 135.0, "PW6B95-D3(BJ)": 141.4, "PBE0-D3(BJ)": 148.7, "r²SCAN-D4": 145.6, "range": "13.7 kJ/mol, 10% of their mean size", "signs": "agree"}, "of_which_zero_point_kJ_mol": -4.2, "reaction_entropy_at_298_K_J_mol_K": -135.2, "ωB97M-V_reaction_free_energy_at_1_bar_kJ_mol": {"100 °C": 186.4, "200 °C": 200.9, "300 °C": 215.3, "400 °C": 229.6}, "paths": [{"whole_spin": "singlet", "tries": 240, "path": "None was found, which doesn't show that the reaction is slow.", "lowest_complexes_found": [{"what": "the reactants' complex", "enthalpy_over_the_free_reactants_at_298_K_kJ_mol": {"ωB97M-V": -77.1, "PW6B95-D3(BJ)": -66.8, "PBE0-D3(BJ)": -57.9, "r²SCAN-D4": -51.4, "range": "25.7 kJ/mol, 41% of their mean size", "signs": "agree"}, "entropy_at_298_K_J_mol_K": -180.6, "parting": ["Si–Cl 2.07 Å, order 1.04"], "forming": ["Ru–Si 3.15 Å, order 0.03", "Ru–Cl 2.58 Å, order 0.28"], "other_bonds_between_the_two": ["Ru–Cl 2.58 Å, order 0.28"], "charge_on_the_first_reactants_atoms_e": -0.31}]}, {"whole_spin": "triplet", "tries": 216, "path": "The lowest found. A lower one may exist.", "stages": [{"repeated": "So it was repeated in ωB97X-V, which gave any structure and vibrations here. ", "saddle_between": "the reactants' complex and the product, by descents in DFT", "imaginary_mode_cm-1": "110i", "enthalpy_over_the_free_reactants_at_298_K_kJ_mol": {"ωB97M-V": 140.8, "PW6B95-D3(BJ)": 142.9, "PBE0-D3(BJ)": 145.2, "r²SCAN-D4": 144.1, "range": "4.4 kJ/mol, 3% of their mean size", "signs": "agree"}, "of_which_zero_point_kJ_mol": -1.2, "entropy_at_298_K_J_mol_K": -158.3, "parting": ["Si–Cl 2.61 Å, order 0.37"], "forming": ["Ru–Si 2.58 Å, order 0.56", "Ru–Cl 2.34 Å, order 0.80"], "charge_on_the_first_reactants_atoms_e": 0.08, "spin_on_them": 1.56, "structure_Å": "Ru 0.00 0.00 0.00; C 0.05 -1.66 -1.03; O 0.14 -2.63 -1.60; C 0.10 1.66 1.16; O 0.19 2.57 1.82; Cl -0.36 -1.18 1.93; Cl 2.31 -0.02 -0.22; Cl -0.74 1.33 -1.79; Si -2.48 -0.26 -0.67; H -2.81 -0.54 -2.08; H -2.78 -1.45 0.17; Cl -3.54 1.29 0.12"}]}], "rates": {"whole_spin": "triplet", "caution": "The singlet path has no rate, and may lie lower, so the real rate may be far higher than the one given.", "°C": [100, 200, 300, 400], "log10_rate_constant_cm3_per_molecule_and_s": {"ωB97M-V": [-34.5, -30.2, -27.4, -25.4], "PW6B95-D3(BJ)": [-34.8, -30.5, -27.6, -25.6], "PBE0-D3(BJ)": [-35.2, -30.8, -27.8, -25.8], "r²SCAN-D4": [-35.0, -30.6, -27.7, -25.7], "range": [0.7, 0.6, 0.4, 0.4]}, "ωB97M-V_log10_chance_per_collision": [-24.9, -20.7, -17.9, -15.9], "ωB97M-V_limited_at_300_°C_by": "a saddle", "ωB97M-V_tunnelling_factor_at_the_highest_saddle": [1.0, 1.0, 1.0, 1.0]}, "doubts": ["A single product has to lose its energy in collisions, so at a reactor's low pressure the rate can be far lower, or the product may fall apart in another way.", "The singlet path has no rate, and may lie lower, so the real rate may be far higher than the one given.", "Some of these results are doubtful; see the notes after them."], "notes_on_the_results": {"caution": ["No singlet minimum was found for Ru(SiH2Cl)Cl3(CO)2. In ωB97X-D3(BJ) every such start rearranged, the best to a form at least 165 kJ/mol lower, in which a new Cl–Si bond has formed. So the values below are for a high-lying triplet, and not for what the pair would really form."], "doubts": ["In ωB97X-D3(BJ) Ru(SiH2Cl)Cl3(CO)2 has a singlet form at least 165 kJ/mol lower, in which a new Cl–Si bond has formed, so it may not last.", "DFT didn't confirm the potential's lowest saddle for a stage of the triplet path, so the one given is from its next, which was up to 39 kJ/mol higher.", "The rate is the triplet path's, which the reactants in their lowest spins can reach only by a change of spin. That crossing wasn't calculated, and can make it far slower."]}, "run_times": ["search over shapes, conformers and spins, with the learned potential OrbMol-v2, 3 runs (5 to 12 atoms): 13 to 103 s each on 4 vCPUs (AMD EPYC, Intel Xeon).", "ωB97X-D3(BJ) relaxations and vibrations, and single points in four functionals, in PySCF, 3 runs (7 to 12 atoms): 2,445 to 4,726 s each on 16 vCPUs (AMD EPYC).", "ωB97X-D3(BJ) relaxations and vibrations, and single points in four functionals, in PySCF (5 atoms): 66 s on 4 vCPUs (AMD EPYC).", "search for a reaction's path, with the learned potential OrbMol-v2, 4 runs (12 atoms): 252 to 651 s each on 16 vCPUs (AMD EPYC).", "ωB97X-D3(BJ) relaxation of a complex, its vibrations, and single points in four functionals, in PySCF (12 atoms): 1,091 s on 16 vCPUs (AMD EPYC).", "ωB97X-D3(BJ) saddle search and vibrations, and single points in four functionals, in PySCF (12 atoms): 19,918 s on 16 vCPUs (AMD EPYC).", "ωB97X-V saddle search and vibrations, and single points in four functionals, in PySCF (12 atoms): 19,001 s on 32 vCPUs (AMD EPYC).", "ωB97X-V relaxations and vibrations, and single points in four functionals, in PySCF (12 atoms): 2,322 s on 32 vCPUs (AMD EPYC)."]}